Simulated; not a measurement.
{"series": "Adsorption of Ti(OiPr)4 on rutile SnO₂(110)", "what_changes": "how the surface is ended", "about": "These values are gathered from the members' own records, and the series may have further members that aren't given here. A pair of members is compared in the methods that have both. The methods disagree on it if two put it in opposite orders, each by more than any stated margin, and it's otherwise too close to tell if one is within that margin. Signs are counted likewise. A percentage is null where the mean size is within the margin. Agreement between methods doesn't show that they're right.", "quantities": [{"quantity": "adsorption energy, in eV", "methods_and_checks": ["Plane-wave PAW DFT, with one adsorbate in a periodic slab's cell. A learned potential proposed the poses, r²SCAN+rVV10 relaxed the best, and the other functionals took its lowest structure, which they relaxed again on metals and left as it was elsewhere, so another form may be lower in them. Each value is for the lowest structure found in which the adsorbate stays whole, counted from the clean slab and the free adsorbate, and is negative for binding. A member that reacted in every start, or in effect in its lowest structure, is missing. Reactions weren't searched for and no barrier was calculated, so a member with no remark on a lower product may be only metastable too. Members can also differ in their cell, as each one's coverage shows, and unlike surfaces in their slab's thickness and in how fully they're ended."], "members": [{"member": "bare rutile SnO₂(110)", "note": "0.6 per nm²; O bonded to the surface's Sn at 2.16 Å; its class is unchecked against measurements", "r²SCAN+rVV10": -3.42, "rev-vdW-DF2": -2.71, "RPBE-D3": -2.45, "HSE06-D3": -3.4, "ωB97M-V": -3.65}, {"member": "fluorinated rutile SnO₂(110), with 4.7 terminal F and 4.7 bridging F per nm²", "note": "0.6 per nm²; no bond to the surface; on a denser k-mesh than usual; this state may have a partly filled band, so its energy may depend more than usual on the coverage; its class is unchecked against measurements; its own record has a doubt", "r²SCAN+rVV10": -1.26, "rev-vdW-DF2": -1.31, "RPBE-D3": -1.29}, {"member": "hydroxylated rutile SnO₂(110), with 4.7 terminal OH and 4.7 bridging OH per nm²", "note": "0.6 per nm²; Ti bonded to the surface's O at 2.23 Å, hydrogen-bonded; the search also met a lower product of a reaction, at -1.78 eV in r²SCAN+rVV10; its class is unchecked against measurements", "r²SCAN+rVV10": -1.57, "rev-vdW-DF2": -1.25, "RPBE-D3": -1.21, "HSE06-D3": -1.6, "ωB97M-V": -1.58}], "agreement": {"margin": 0.05, "all methods": {"on_each_member's_sign": {"agree": 3, "disagree": 0}, "on_each_pair's_order": {"agree": 2, "disagree": 1}}, "rev-vdW-DF2 against r²SCAN+rVV10": {"on_each_member's_sign": {"agree": 3, "disagree": 0}, "on_each_pair's_order": {"agree": 2, "disagree": 1}, "mean_difference": 0.327, "mean_absolute_difference_as_percent_of_the_mean_size": 17.3, "mean_absolute_difference_in_changes_between_members_as_percent_of_their_mean_size": 35.2}, "RPBE-D3 against r²SCAN+rVV10": {"on_each_member's_sign": {"agree": 3, "disagree": 0}, "on_each_pair's_order": {"agree": 2, "disagree": 1}, "mean_difference": 0.433, "mean_absolute_difference_as_percent_of_the_mean_size": 21.8, "mean_absolute_difference_in_changes_between_members_as_percent_of_their_mean_size": 46.3}, "HSE06-D3 against r²SCAN+rVV10": {"on_each_member's_sign": {"agree": 2, "disagree": 0}, "on_each_pair's_order": {"agree": 1, "disagree": 0}, "mean_difference": -0.005, "mean_absolute_difference_as_percent_of_the_mean_size": 1.0, "mean_absolute_difference_in_changes_between_members_as_percent_of_their_mean_size": 2.7}, "ωB97M-V against r²SCAN+rVV10": {"on_each_member's_sign": {"agree": 2, "disagree": 0}, "on_each_pair's_order": {"agree": 1, "disagree": 0}, "mean_difference": -0.12, "mean_absolute_difference_as_percent_of_the_mean_size": 4.8, "mean_absolute_difference_in_changes_between_members_as_percent_of_their_mean_size": 11.9}}}]}